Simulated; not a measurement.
{"formula": "CrMn4Rh10Ga5", "space_group": "R-3m", "property": "Bader charges", "method": {"name": "r²SCAN, with Bader's analysis of the density", "program": "our DFT code", "known_error": "In our tests on over 100 crystals, our DFT code's and VASP's mean charges of an element differed by 0.01 e in the median, and by about 0.3 e at most, in perchlorates, where our DFT code's match a calculation with all the electrons."}, "notes": ["A Bader charge is not an oxidation state: in a salt it's usually smaller, and in an alloy it also counts how the atoms share the space.", "Our own script averages the atoms' charges, and gives any maximum of the density on a bond between two like atoms of a non-metal or metalloid to those atoms.", "Electrons between the atoms, as in an electride, count as an atom's unless the density has a maximum there.", "The remaining notes are on the crystal's structure and ground state.", "r²SCAN can give a metal moments that are too large, or that the real one lacks, and can choose the wrong order."], "caution": "The crystal's structure or ground state is in some doubt; see the notes after the results.", "values": {"mean_charges_e": {"Cr": 1.01, "Mn": 0.87, "Rh": -0.72, "Ga": 0.54}, "mean_basin_volumes_Å3": {"Cr": 9.6, "Mn": 10.0, "Rh": 16.7, "Ga": 11.3}}, "structure": {"cell": {"a": 4.258, "c": 52.195}, "sites": [["Cr", "3a", 0, 0, 0], ["Mn", "6c", 0, 0, 0.2003], ["Mn", "6c", 0, 0, 0.4], ["Rh", "6c", 0, 0, 0.0491], ["Rh", "6c", 0, 0, 0.1504], ["Rh", "6c", 0, 0, 0.2502], ["Rh", "6c", 0, 0, 0.3493], ["Rh", "6c", 0, 0, 0.45], ["Ga", "3b", 0, 0, 0.5], ["Ga", "6c", 0, 0, 0.1], ["Ga", "6c", 0, 0, 0.2997]], "relaxed_in": "r²SCAN", "starting_structure": "a guess, made by putting other elements into another crystal's structure, and relaxing or resizing it with learned potentials"}, "ground_state": {"method": "r²SCAN", "program": "our DFT code", "energy_above_hull_meV_per_atom": 0, "magnetic_order": "antiferromagnetic", "kind_of_order_is_decided_in_this_method": false}, "notes_on_the_results": {"notes": ["The remaining notes are on the crystal's structure and ground state.", "The magnetic order is undecided, since the lowest states are too close to rank with confidence."]}, "run_times": {"this_property": ["Our DFT code, r²SCAN single point with Bader charges (40 atoms, 512 k-points, spin-polarised): 4.0 min on 16 vCPUs (AMD EPYC)."]}}